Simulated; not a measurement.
{"series": "Diffusion of S along the Σ7 (321)[-111] symmetric tilt boundary of metals", "what_changes": "the host", "about": "These values are gathered from the members' own records, and the series may have further members that aren't given here. A pair of members is compared in the methods that have both. The methods disagree on it if two put it in opposite orders, each by more than any stated margin, and it's otherwise too close to tell if one is within that margin. Signs are counted likewise. A percentage is null where the mean size is within the margin. Agreement between methods doesn't show that they're right.", "quantities": [{"quantity": "activation energy in the easiest direction, in eV", "methods_and_checks": ["r²SCAN forms and saddles in the DFT code, from a learned potential's search, with the other methods as single points on those structures, scaled to their own lattices. They're at 0 K, with one defect in a small periodic cell. Each activation energy counts from the lowest state in its own cell, so a boundary that binds the mover can have a higher one than the crystal and still carry more. H, B, C, N and O were made to travel only as interstitials. This sort missed its lab check, of activation energies in metals. Differences between guests in one metal were off by 0.41 eV, or 148% of their measured size. Differences between metals' self-diffusion were off by 0.50 eV, or 54% of their measured size. Most guests' measurements are of the triple product, which includes segregation, and were compared with the route's top over the guest in the perfect crystal. The median of three of our higher-energy boundaries stood for a polycrystal. Each was taken in its easiest direction, though a real polycrystal needs the harder ones too."], "members": [{"member": "Cu (fcc)", "r²SCAN": 1.24, "PBEsol": 1.37, "RPBE": 1.04}, {"member": "Mo (bcc)", "note": "For S in place of Mo, with one Mo vacancy, at the boundary: in this narrow cell it can travel through its periodic image, by a closed row of displaced atoms or by leaving a part of itself behind, which is no lone defect's route. Such forms, and the hops whose proposed paths do so, were set aside. ", "r²SCAN": 0.61, "PBEsol": 0.61, "RPBE": 0.58}, {"member": "Rh (fcc)", "r²SCAN": 1.41, "PBEsol": 1.63, "RPBE": 1.27}, {"member": "Ir (fcc)", "r²SCAN": 2.25, "PBEsol": 2.26, "RPBE": 2.07}], "agreement": {"margin": 0.05, "all methods": {"on_each_member's_sign": {"agree": 4, "disagree": 0}, "on_each_pair's_order": {"agree": 6, "disagree": 0}}, "PBEsol against r²SCAN": {"on_each_member's_sign": {"agree": 4, "disagree": 0}, "on_each_pair's_order": {"agree": 6, "disagree": 0}, "mean_difference": 0.09, "mean_absolute_difference_as_percent_of_the_mean_size": 6.5, "mean_absolute_difference_in_changes_between_members_as_percent_of_their_mean_size": 15.3}, "RPBE against r²SCAN": {"on_each_member's_sign": {"agree": 4, "disagree": 0}, "on_each_pair's_order": {"agree": 6, "disagree": 0}, "mean_difference": -0.138, "mean_absolute_difference_as_percent_of_the_mean_size": 10.0, "mean_absolute_difference_in_changes_between_members_as_percent_of_their_mean_size": 10.8}}}, {"quantity": "segregation energy of the lowest state, in eV (negative where it's bound)", "methods_and_checks": ["r²SCAN forms and saddles in the DFT code, from a learned potential's search, with the other methods as single points on those structures, scaled to their own lattices. They're at 0 K, with one defect in a small periodic cell. Each activation energy counts from the lowest state in its own cell, so a boundary that binds the mover can have a higher one than the crystal and still carry more. H, B, C, N and O were made to travel only as interstitials. This sort missed its lab check, of activation energies in metals. Differences between guests in one metal were off by 0.41 eV, or 148% of their measured size. Differences between metals' self-diffusion were off by 0.50 eV, or 54% of their measured size. Most guests' measurements are of the triple product, which includes segregation, and were compared with the route's top over the guest in the perfect crystal. The median of three of our higher-energy boundaries stood for a polycrystal. Each was taken in its easiest direction, though a real polycrystal needs the harder ones too."], "members": [{"member": "Cu (fcc)", "r²SCAN": -1.09, "PBEsol": -1.02, "RPBE": -0.91}, {"member": "Mo (bcc)", "note": "For S in place of Mo, with one Mo vacancy, at the boundary: in this narrow cell it can travel through its periodic image, by a closed row of displaced atoms or by leaving a part of itself behind, which is no lone defect's route. Such forms, and the hops whose proposed paths do so, were set aside. ", "r²SCAN": -2.47, "PBEsol": -2.16, "RPBE": -2.19}, {"member": "Rh (fcc)", "r²SCAN": -1.55, "PBEsol": -1.66, "RPBE": -1.41}, {"member": "Ir (fcc)", "r²SCAN": -2.03, "PBEsol": -2.03, "RPBE": -1.82}], "agreement": {"margin": 0.05, "all methods": {"on_each_member's_sign": {"agree": 4, "disagree": 0}, "on_each_pair's_order": {"agree": 6, "disagree": 0}}, "PBEsol against r²SCAN": {"on_each_member's_sign": {"agree": 4, "disagree": 0}, "on_each_pair's_order": {"agree": 6, "disagree": 0}, "mean_difference": 0.0675, "mean_absolute_difference_as_percent_of_the_mean_size": 6.9, "mean_absolute_difference_in_changes_between_members_as_percent_of_their_mean_size": 28.8}, "RPBE against r²SCAN": {"on_each_member's_sign": {"agree": 4, "disagree": 0}, "on_each_pair's_order": {"agree": 6, "disagree": 0}, "mean_difference": 0.203, "mean_absolute_difference_as_percent_of_the_mean_size": 11.3, "mean_absolute_difference_in_changes_between_members_as_percent_of_their_mean_size": 9.7}}}, {"quantity": "activation energy in the easiest direction less the perfect crystal's, in eV", "methods_and_checks": ["r²SCAN forms and saddles in the DFT code, from a learned potential's search, with the other methods as single points on those structures, scaled to their own lattices. They're at 0 K, with one defect in a small periodic cell. Each activation energy counts from the lowest state in its own cell, so a boundary that binds the mover can have a higher one than the crystal and still carry more. H, B, C, N and O were made to travel only as interstitials. This sort missed its lab check, of activation energies in metals. Differences between guests in one metal were off by 0.41 eV, or 148% of their measured size. Differences between metals' self-diffusion were off by 0.50 eV, or 54% of their measured size. Most guests' measurements are of the triple product, which includes segregation, and were compared with the route's top over the guest in the perfect crystal. The median of three of our higher-energy boundaries stood for a polycrystal. Each was taken in its easiest direction, though a real polycrystal needs the harder ones too."], "members": [{"member": "Cu (fcc)", "r²SCAN": -0.24, "PBEsol": -0.24, "RPBE": -0.24}, {"member": "Mo (bcc)", "note": "For S in place of Mo, with one Mo vacancy, at the boundary: in this narrow cell it can travel through its periodic image, by a closed row of displaced atoms or by leaving a part of itself behind, which is no lone defect's route. Such forms, and the hops whose proposed paths do so, were set aside. ", "r²SCAN": -2.28, "PBEsol": -2.5, "RPBE": -2.17}, {"member": "Rh (fcc)", "r²SCAN": -0.76, "PBEsol": -0.88, "RPBE": -0.8}, {"member": "Ir (fcc)", "r²SCAN": -0.46, "PBEsol": -0.76, "RPBE": -0.55}], "agreement": {"margin": 0.05, "all methods": {"on_each_member's_sign": {"agree": 4, "disagree": 0}, "on_each_pair's_order": {"agree": 6, "disagree": 0}}, "PBEsol against r²SCAN": {"on_each_member's_sign": {"agree": 4, "disagree": 0}, "on_each_pair's_order": {"agree": 6, "disagree": 0}, "mean_difference": -0.16, "mean_absolute_difference_as_percent_of_the_mean_size": 17.1, "mean_absolute_difference_in_changes_between_members_as_percent_of_their_mean_size": 15.6}, "RPBE against r²SCAN": {"on_each_member's_sign": {"agree": 4, "disagree": 0}, "on_each_pair's_order": {"agree": 6, "disagree": 0}, "mean_difference": -0.005, "mean_absolute_difference_as_percent_of_the_mean_size": 6.4, "mean_absolute_difference_in_changes_between_members_as_percent_of_their_mean_size": 10.0}}}, {"quantity": "activation energy of that mover's dilute flux in the easiest direction less the perfect crystal's, in eV (with the segregation energy counted)", "methods_and_checks": ["r²SCAN forms and saddles in the DFT code, from a learned potential's search, with the other methods as single points on those structures, scaled to their own lattices. They're at 0 K, with one defect in a small periodic cell. Each activation energy counts from the lowest state in its own cell, so a boundary that binds the mover can have a higher one than the crystal and still carry more. H, B, C, N and O were made to travel only as interstitials. This sort missed its lab check, of activation energies in metals. Differences between guests in one metal were off by 0.41 eV, or 148% of their measured size. Differences between metals' self-diffusion were off by 0.50 eV, or 54% of their measured size. Most guests' measurements are of the triple product, which includes segregation, and were compared with the route's top over the guest in the perfect crystal. The median of three of our higher-energy boundaries stood for a polycrystal. Each was taken in its easiest direction, though a real polycrystal needs the harder ones too."], "members": [{"member": "Cu (fcc)", "r²SCAN": -1.33, "PBEsol": -1.27, "RPBE": -1.15}, {"member": "Mo (bcc)", "note": "For S in place of Mo, with one Mo vacancy, at the boundary: in this narrow cell it can travel through its periodic image, by a closed row of displaced atoms or by leaving a part of itself behind, which is no lone defect's route. Such forms, and the hops whose proposed paths do so, were set aside. ", "r²SCAN": -4.75, "PBEsol": -4.67, "RPBE": -4.36}, {"member": "Rh (fcc)", "r²SCAN": -2.31, "PBEsol": -2.54, "RPBE": -2.22}, {"member": "Ir (fcc)", "r²SCAN": -2.5, "PBEsol": -2.79, "RPBE": -2.37}], "agreement": {"margin": 0.05, "all methods": {"on_each_member's_sign": {"agree": 4, "disagree": 0}, "on_each_pair's_order": {"agree": 6, "disagree": 0}}, "PBEsol against r²SCAN": {"on_each_member's_sign": {"agree": 4, "disagree": 0}, "on_each_pair's_order": {"agree": 6, "disagree": 0}, "mean_difference": -0.095, "mean_absolute_difference_as_percent_of_the_mean_size": 6.1, "mean_absolute_difference_in_changes_between_members_as_percent_of_their_mean_size": 13.4}, "RPBE against r²SCAN": {"on_each_member's_sign": {"agree": 4, "disagree": 0}, "on_each_pair's_order": {"agree": 6, "disagree": 0}, "mean_difference": 0.197, "mean_absolute_difference_as_percent_of_the_mean_size": 7.3, "mean_absolute_difference_in_changes_between_members_as_percent_of_their_mean_size": 9.1}}}]}